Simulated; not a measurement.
{"property": "local vibrational modes of a defect", "host": "hexagonal La₂O₃", "formula": "La2O3", "defect": "Si on a site of La paired with an interstitial O", "symbol": "Si_La–O_i", "charge": "-1", "space_group_of_the_host": "P-3m1", "series": ["Local modes of an interstitial O paired with another defect, in hexagonal La₂O₃", "Local modes of Si_La–O_i in hexagonal La₂O₃, by charge", "Local modes of Si_La–O_i(-1) across hosts"], "method": "Every value is calculated by DFT, and not measured, in the plane-wave PAW program VASP 6.6.1, and is in the meta-GGA r²SCAN unless it's under another method's name. The cell has 120 sites, on the lattice of r²SCAN in our DFT code, with one mean-value k-point, a cutoff of 500 eV and the PAW files La_GW, O_GW_new and Si. Its charge has a uniform background, and its forces no correction for that. Each run began with a rough one in PBEsol, from neutral atoms, whose mismatch in charge can set off a BRMIX warning there. The form and spin that it starts from were the lowest at this charge in HSE06, in a search of many sites, shapes and spins in our DFT code, on an earlier build, in which this charge is stable for some Fermi levels. That leaves out states whose carrier spreads into the host's bands. Such a search misses a lower form in about 4% of cases. r²SCAN relaxed that start, and moved each light atom (O#2 and Si#1) by ±0.02 Å along three axes. The other force constants began as the perfect supercell's in r²SCAN, with guessed springs for new bonds. Those that a local mode needs were then calculated, by further moves along it, until at least 95% of it lay along calculated moves. That analysis is by our own code. To compare methods, the GGAs PBEsol and RPBE were each set to relax the defect in that cell, and to move it there along the highest of those modes, up to three (only the highest of a degenerate set), allowing for a small change in their shape. All keep that one lattice. Each method's own would change its values. There is no dispersion term, spin–orbit coupling, temperature or zero-point expansion of the lattice.", "lab_check": "For modes of heavier atoms, r²SCAN passed a check against 45 measured lines in semiconductors, with none in an oxide. It found no mode for one. Its harmonic values of the rest were 2.0% off on average and 9% at worst, and its changes between defects in one host were 8% off, with the right sign in 269 of the 270 that were over 3%. HSE06 was about 2% off, and PBEsol and RPBE 3 to 4% too low. Over both H and heavier atoms, 45 isotope shifts were 4.6% off. Most of the measured lines were read in abstracts, reviews and tables, and no mode in a gap of the host's bands was among them.", "known_error": "Most defects' modes in such crystals differ by under 3% between this cell and a smaller one. But among those for which the smaller was given up, as here, they differed by up to 15%, and no cell larger than this one was tried. Harder PAW files at 950 eV changed 115 defects' modes by 0.5% on average and 7% at most. Moving every atom changed three defects' by at most 0.2%. A mode near a band's edge can count as local in one cell and not in another, and one can be missed if it's weakly localised, above all in a gap, or if it lies mostly on a displaced neighbour. Under 1,000 cm⁻¹ HSE06's values, which come from its forces, are now and then rough. ", "definitions": "A local mode here lies outside the perfect crystal's phonon bands (over 1% above their top, or in a gap and 2.5% clear of them), and has at least 30% of its kinetic energy on the light atoms and their neighbours. The defect's other atoms may have modes of their own, which are given apart, and only where they were calculated and lie over 2% above the bands. The point group is that of the atoms within about 3 Å of the defect, to 0.05 Å. Modes that it makes degenerate are given as one, at their mean, since the cell's shape and its k-points can split them, and can lower the point group too. Wavenumbers are harmonic unless they're called anharmonic, and are for each element's commonest isotope. Whether a mode shows in infrared absorption or Raman scattering isn't calculated. A light atom's force constants and own wavenumbers are with every other atom held, along its three principal axes, and aren't lines of a spectrum. Its quartiles are those of the wavenumbers among which its kinetic energy along that axis is shared once all atoms move. Inside the host's bands these are rough, since they rest mostly on the perfect crystal's force constants, and are no sharp lines. A small v is a vacancy.", "notes": ["In the search r²SCAN preferred a somewhat different structure, so in r²SCAN this one may be metastable.", "A smaller cell, of 70 sites, doesn't hold all of the atoms that the defect displaces.", "In a cell of 70 sites with one k-point the defect didn't fit, so the methods aren't compared there, and HSE06 wasn't run."], "structure_in_r²SCAN": {"shape": "One Si lies on a 7-fold site of La, with 4 O at 1.63 to 1.68 Å. One O lies between the sites, with 1 Si at 1.63 Å, 3 La at 2.50 to 2.62 Å and 7 O at 2.56 to 2.82 Å. One O lies between the sites, with 4 La at 2.29 to 2.58 Å and 3 O at 2.83 to 2.86 Å. A 4-fold site of O is empty, 2.28 Å from the Si, 3.90 Å from the O and 1.07 Å from the O. Of the host's other atoms, these have drawn together: O–La from 3.68 to 2.68 Å. Of the host's other atoms, these have drawn apart: La–O from 2.45 to 3.75 Å.", "point_group": "C1, but within 0.15 Å of Cs", "atoms_Å": {"Si#1": "0.000 0.000 0.000", "O#2": "-0.057 0.004 -1.625", "O#3": "-1.355 -0.801 0.562", "O#4": "0.018 1.582 0.539", "O#5": "1.399 -0.793 0.477", "La#6": "1.835 -1.088 -2.832", "O#7": "0.184 -0.197 -4.165", "La#8": "0.015 2.112 -3.136", "La#9": "-1.867 -1.097 -3.172", "O#10": "-2.424 1.378 -1.697", "O#11": "2.415 1.333 -1.693", "O#12": "0.076 -2.808 -1.677", "O#13": "2.013 -1.174 -6.578", "O#14": "-0.011 2.163 -5.577", "O#15": "-1.988 -1.127 -5.681"}, "largest_force_left_eV/Å": 0.008}, "electrons_in_r²SCAN": {"net_spin_μB": 0, "least_gap_within_one_spin_at_the_k_point_eV": 4.03, "energies_of_other_net_spins_above_it_unrelaxed_eV": {"2 μB": 4.13}}, "top_of_the_host's_phonon_bands_in_r²SCAN": "552 cm⁻¹, from the force constants of a perfect cell of 120 sites. Those lack the long-range field of the longest longitudinal optical waves, which may lie higher, or in a gap. Without that field a gap among the optical bands can also close, and a mode in it then isn't listed.", "local_modes": [{"r²SCAN_wavenumber_cm⁻¹": 905, "degeneracy": 1, "lies": "64% above the host's phonon bands", "motion": "It mainly stretches Si#1–O#2.", "shares_of_its_kinetic_energy": {"O#2": 0.61, "Si#1": 0.36}, "moves_for_a_longest_of_1": {"Si#1": "0.01 0.01 0.58", "O#2": "-0.02 0.00 -1.00", "O#7": "0.00 0.00 0.12"}, "changes_of_bonds_with_those_moves": {"Si#1–O#2": 1.58, "O#2–La#6": -0.46, "O#2–O#7": -1.11, "O#2–La#8": -0.57, "O#2–La#9": -0.6, "O#2–O#3": 0.78, "O#2–O#5": 0.78, "O#2–O#4": 0.77, "Si#1–O#3": -0.2, "Si#1–O#4": -0.22, "Si#1–O#5": -0.18}, "direction_of_O#2's_move": "1° from the c axis", "isotopes_in_r²SCAN": [{"change": "¹⁸O in place of ¹⁶O at O#2", "wavenumber_cm⁻¹": 875, "shift_cm⁻¹": -30.6}, {"change": "³⁰Si in place of ²⁸Si at Si#1", "wavenumber_cm⁻¹": 895, "shift_cm⁻¹": -10.8}], "by_method_cm⁻¹": {"r²SCAN": 905, "PBEsol": 870, "RPBE": 877}, "methods'_range_as_%_of_their_mean": 4.0}, {"r²SCAN_wavenumber_cm⁻¹": 800, "degeneracy": 1, "lies": "45% above the host's phonon bands", "shares_of_its_kinetic_energy": {"Si#1": 0.45, "O#3": 0.32, "O#4": 0.2}, "moves_for_a_longest_of_1": {"Si#1": "0.55 0.70 -0.03", "O#3": "-0.79 -0.49 0.36", "O#4": "-0.04 -0.73 -0.26", "O#5": "-0.13 0.00 -0.03", "O#10": "-0.03 -0.05 0.01"}, "changes_of_bonds_with_those_moves": {"O#2–O#3": 0.81, "O#2–O#4": -0.62, "Si#1–O#3": 1.79, "Si#1–O#4": -1.44, "Si#1–O#5": -0.24}, "direction_of_Si#1's_move": "88° from the c axis", "isotopes_in_r²SCAN": [{"change": "³⁰Si in place of ²⁸Si at Si#1", "wavenumber_cm⁻¹": 788, "shift_cm⁻¹": -11.9}], "by_method_cm⁻¹": {"r²SCAN": 800, "PBEsol": 772, "RPBE": 775}, "methods'_range_as_%_of_their_mean": 3.5}, {"r²SCAN_wavenumber_cm⁻¹": 792, "degeneracy": 1, "lies": "44% above the host's phonon bands", "shares_of_its_kinetic_energy": {"Si#1": 0.44, "O#4": 0.22, "O#5": 0.22, "O#3": 0.1}, "moves_for_a_longest_of_1": {"Si#1": "-0.77 0.62 0.10", "O#2": "0.04 -0.03 0.12", "O#3": "0.53 0.24 -0.24", "O#4": "0.05 -0.87 -0.33", "O#5": "0.77 -0.45 0.27", "O#11": "0.01 -0.06 0.02", "O#12": "0.05 0.03 0.03"}, "changes_of_bonds_with_those_moves": {"O#2–O#7": 0.1, "O#2–O#3": -0.61, "O#2–O#5": 0.63, "O#2–O#4": -0.86, "Si#1–O#3": -0.98, "Si#1–O#4": -1.54, "Si#1–O#5": 1.84}, "direction_of_Si#1's_move": "84° from the c axis", "isotopes_in_r²SCAN": [{"change": "³⁰Si in place of ²⁸Si at Si#1", "wavenumber_cm⁻¹": 781, "shift_cm⁻¹": -11.3}], "by_method_cm⁻¹": {"r²SCAN": 792, "PBEsol": 765, "RPBE": 768}, "methods'_range_as_%_of_their_mean": 3.5}, {"r²SCAN_wavenumber_cm⁻¹": 764, "degeneracy": 1, "lies": "38% above the host's phonon bands", "shares_of_its_kinetic_energy": {"O#5": 0.4, "O#4": 0.22, "O#3": 0.21, "Si#1": 0.09, "O#2": 0.06}, "moves_for_a_longest_of_1": {"Si#1": "-0.16 0.08 -0.32", "O#2": "0.02 -0.01 -0.38", "O#3": "-0.56 -0.35 0.32", "O#4": "0.02 0.67 0.31", "O#5": "0.82 -0.46 0.35", "O#10": "-0.06 0.03 -0.02", "O#11": "0.06 0.02 0.00", "O#12": "0.01 -0.05 0.00"}, "changes_of_bonds_with_those_moves": {"O#2–La#6": -0.22, "O#2–O#7": -0.38, "O#2–La#8": -0.23, "O#2–La#9": -0.23, "O#2–O#3": 0.96, "O#2–O#5": 1.14, "O#2–O#4": 0.96, "Si#1–O#3": 0.74, "Si#1–O#4": 0.77, "Si#1–O#5": 1.26}, "isotopes_in_r²SCAN": [{"change": "¹⁸O in place of ¹⁶O at O#2", "wavenumber_cm⁻¹": 761, "shift_cm⁻¹": -3.3}, {"change": "³⁰Si in place of ²⁸Si at Si#1", "wavenumber_cm⁻¹": 761, "shift_cm⁻¹": -2.7}]}, {"r²SCAN_wavenumber_cm⁻¹": 581, "degeneracy": 1, "lies": "5% above the host's phonon bands, but so near them that the longest longitudinal optical waves, which the cell lacks, may reach it", "motion": "It's mostly a motion of other atoms, with under a tenth of its kinetic energy on O#2 and Si#1.", "shares_of_its_kinetic_energy": {"O#7": 0.52, "O#14": 0.09, "O#13": 0.08, "O#15": 0.08}, "moves_for_a_longest_of_1": {"Si#1": "0.03 -0.01 0.11", "O#2": "-0.16 0.09 0.01", "O#3": "-0.02 0.02 -0.05", "O#4": "-0.04 0.01 -0.04", "O#5": "0.07 -0.05 0.06", "O#7": "-0.29 0.19 -0.94", "O#11": "0.01 0.08 -0.01", "O#12": "-0.07 -0.05 0.00", "O#13": "-0.35 0.19 -0.02", "O#14": "0.00 -0.42 -0.06", "O#15": "0.35 0.16 -0.05"}, "changes_of_bonds_with_those_moves": {"Si#1–O#2": 0.11, "O#2–La#6": 0.18, "O#2–O#7": 0.92, "O#2–O#5": 0.21, "O#2–O#10": -0.21, "O#2–O#11": 0.15, "O#2–O#12": 0.15}, "isotopes_in_r²SCAN": [{"change": "¹⁸O in place of ¹⁶O at O#7", "wavenumber_cm⁻¹": 565, "shift_cm⁻¹": -16.0}]}], "light_atoms_in_r²SCAN": [{"atom": "O#2", "neighbours_Å": {"Si#1": 1.626, "La#6": 2.495, "O#7": 2.559, "La#8": 2.594, "La#9": 2.624, "O#3": 2.668, "O#5": 2.678, "O#4": 2.68, "O#10": 2.738, "O#11": 2.807, "O#12": 2.816}, "principal_axes": [{"axis": "0.01 0.01 1.00", "force_constant_eV/Å²": 34.5, "own_wavenumber_cm⁻¹": 765, "quartiles_cm⁻¹": [490, 910, 910]}, {"axis": "0.86 -0.51 -0.01", "force_constant_eV/Å²": 9.0, "own_wavenumber_cm⁻¹": 391, "quartiles_cm⁻¹": [280, 350, 500]}, {"axis": "0.51 0.86 -0.01", "force_constant_eV/Å²": 7.38, "own_wavenumber_cm⁻¹": 354, "quartiles_cm⁻¹": [210, 270, 460]}]}, {"atom": "Si#1", "neighbours_Å": {"O#2": 1.626, "O#3": 1.672, "O#4": 1.672, "O#5": 1.677}, "principal_axes": [{"axis": "-0.01 0.05 1.00", "force_constant_eV/Å²": 43.2, "own_wavenumber_cm⁻¹": 648, "quartiles_cm⁻¹": [310, 520, 910]}, {"axis": "0.53 0.85 -0.03", "force_constant_eV/Å²": 36.5, "own_wavenumber_cm⁻¹": 596, "quartiles_cm⁻¹": [240, 520, 800]}, {"axis": "0.85 -0.52 0.04", "force_constant_eV/Å²": 36.0, "own_wavenumber_cm⁻¹": 591, "quartiles_cm⁻¹": [250, 520, 790]}]}], "bonds_by_method_Å": {"mean from Si#1 to O#2, O#3, O#4 and O#5": {"r²SCAN": 1.662, "PBEsol": 1.675, "RPBE": 1.675}}, "host_crystal": {"primitive_cell_Å": ["3.9352 0.0000 0.0000", "-1.9676 3.4080 0.0000", "0.0000 0.0000 6.1270"], "supercell_matrices": {"120 sites": [[2, 4, 0], [2, -2, 0], [-1, -2, -2]]}}, "run_times": ["r²SCAN relaxation, force constants and local modes, in VASP, in the main cell (121 atoms): 24,528 s on 32 vCPUs (AMD EPYC).", "PBEsol relaxation and displacements, in VASP, in the main cell (121 atoms): 36,342 s on 16 vCPUs (AMD EPYC).", "RPBE relaxation and displacements, in VASP, in the main cell (121 atoms): 7,925 s on 16 vCPUs (Intel Xeon).", "r²SCAN single point at another spin, in VASP, in the main cell (121 atoms): 864 s on 32 vCPUs (AMD EPYC)."]}